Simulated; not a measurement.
{"formula": "Ba8Hf3Sb4O24", "space_group": "I4/mmm", "property": "band gap", "method": {"name": "HSE06, without phonons or spin–orbit coupling, but for the values that name the coupling", "program": "dft", "known_error": "In our tests on crystals other than halides to which it gave 4 to 6 eV, HSE06 missed 14 measured band gaps by 0.4 eV on average, nearly always too narrow, and 28 edges of absorption by as much, either way."}, "notes": ["Whether the gap is direct is left open, since the calculated cell is nearly 4 copies of a smaller one, whose bands it folds together.", "The change that spin–orbit coupling makes to the gap is from HSE06 made self-consistent with it."], "values": {"band_gap_eV": 5.21, "gap_type": null, "least_direct_gap_eV": null, "band_gap_with_spin_orbit_eV": 5.22}, "structure": {"cell": {"a": 8.256, "c": 16.635}, "sites": [["Ba", "16m", 0.2336, 0.2336, 0.3816], ["Hf", "2a", 0, 0, 0], ["Hf", "4d", 0, 0.5, 0.25], ["Sb", "4c", 0, 0.5, 0], ["Sb", "4e", 0, 0, 0.2424], ["O", "4e", 0, 0, 0.1247], ["O", "4e", 0, 0, 0.3575], ["O", "8g", 0, 0.5, 0.1243], ["O", "8i", 0.2518, 0, 0], ["O", "8j", 0.2298, 0.5, 0], ["O", "16n", 0, 0.2468, 0.2436]], "relaxed_in": "r²SCAN", "starting_structure": "a guess, made by putting other elements into another crystal's structure, and relaxing or resizing it with learned potentials"}, "ground_state": {"method": "r²SCAN", "program": "dft", "energy_above_hull_meV_per_atom": 0, "band_gap_eV": 4.16, "band_gap_with_spin_orbit_eV": 4.16, "magnetic_order": "none"}, "run_times": {"this_property": ["HSE06 single point with band energies, 2 runs (39 atoms): 20 s (9 k-points, bands at 1 k-point) and 65 s (16 k-points, bands at 3 k-points) on 16 vCPUs (AMD EPYC).", "HSE06+SOC single point with band energies (39 atoms, 9 k-points, bands at 1 k-point): 73 s on 32 vCPUs (AMD EPYC).", "Together these used 62 vCPU-minutes."]}}